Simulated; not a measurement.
{"reaction": "WOCl4 + Al(CH3)3 → WO(CH3)Cl3 + Al(CH3)2Cl", "what": "Exchange of ligands in the gas: Cl on W changes places with CH3 on the Al of Al(CH3)3.", "about": "One reaction of two uncharged molecules in the gas. The first is a precursor for atomic layer or chemical vapour deposition, a fragment of one or the product of its earlier exchanges, and the other a co-reactant, etchant, by-product or radical that it may meet. Such reactions run where doses overlap, and are only analogues of those on a surface. The reaction was listed by rule, so the same pair may react faster in another way, and its molecules may never have been made. Each is taken as a monomer, though some, such as BH3 and many of Al's, dimerise. Formulas show which atoms are joined, and no multiple bonds.", "method": {"program": "PySCF 2.15.1, in Gaussian basis sets with density fitting. Elements beyond Kr have scalar-relativistic core potentials, and lighter ones no relativity.", "search": "The learned potential OrbMol-v2 searched each molecule's shapes, conformers and spins. It sought the path from random guesses with the bonds half made, and by drawing the free molecules together, and followed each saddle down on both sides. Isomers of one complex are taken to interconvert freely.", "structures": "The lowest few forms of each molecule and the lowest path's saddles were relaxed in ωB97X-D3(BJ), in def2-TZVP with def2-SVP on C and H. So were that path's intermediates, and the reactants' complex and the deepest one where the potential binds them by over 34 kJ/mol, in one whole spin. That functional also gave the harmonic vibrations (by finite differences), the dipoles, the Mayer bond orders and the Hirshfeld charges, whose free atoms are spherical, spin-restricted Hartree–Fock ones.", "energies": "Single points on those structures in def2-TZVPD, with no counterpoise correction. ωB97M-V is the main method, and each molecule has the spin that is lowest in it. Open shells are unrestricted, and so is a singlet saddle, pair's complex or molecule with a partly filled d shell, where ωB97X-D3(BJ) finds that lower. Those states were tested for stability only in that functional, from which the others start. The d⁰ molecules of Cr, Ru and Os were tested too, unless a doubt says otherwise, but are taken as open shells only where all four functionals prefer that by 8 kJ/mol or more, since exact exchange favours it. Other singlet molecules are restricted and untested. r²SCAN has no exact exchange, and usually puts barriers too low. Spin–orbit coupling is left out, but for the levels of free O, OH and halogen atoms, which are from separate first-order PBE0 runs in our DFT code.", "CCSD(T)": "On restricted Hartree–Fock orbitals with a frozen core, in def2-TZVPP, plus MP2's change on going to def2-QZVPP. It isn't extrapolated to a complete basis. Transition metals' outer s and p shells, and the d shells of Ga to Br and In to I, are correlated in these valence bases with no counterpoise correction, which overbinds their saddles and complexes (by up to 26 kJ/mol, or 39%, in a few tests in MP2).", "thermal_terms": "Ideal gases at 1 bar, of rigid rotors with unscaled harmonic vibrations, each in one conformer. The entropy of modes under about 100 cm⁻¹ is damped by Grimme's formula. All the methods share these terms.", "rates": "Transition-state theory from the free reactants over each saddle, with Eckart's tunnelling. That is in series with their meeting, as hard spheres 5 Å across, and with the products' parting, by detailed balance with such a meeting (or for a single product, with its falling apart at kT/h). They're forward rates, in the limit of high pressure, with any complex in a steady state. An error of 10 kJ/mol changes one eightfold at 300 °C. The shared entropies' error can be tenfold too, and isn't in the spread."}, "known_errors": ["Against measurements on small molecules, ωB97M-V missed three of our five marks. Its reaction enthalpies are off by 7 kJ/mol on average (8%) in 27 cases with no transition metal, which passed, and by 20 (24%) in 14 with one, which missed. Its 16 rates of abstraction are off threefold on average, which passed. Its 12 other rates are off twentyfold, and their changes between like cases by 106%, which missed. The worst are its only two of transition metals: Ti(NMe2)4 with NH3 is ten million times too slow, for no known reason, and Fe(CO)4 with H2, which changes spin, 20,000 times too fast. Its 20 activation energies are off by 7 kJ/mol (42%), which missed. In that order CCSD(T), which lacks that Ti case, is off by 6%, 16%, elevenfold, eightfold and 21%. Four more cases have no calculated rate. Nearly all the rates are of silanes and germanes, and none is of Mo, W, Ru, Rh or Ir, nor of an exchange between centres, a silylation, an addition to an oxo or a transfer of O.", "In 47 random cases with a rate, most of them small, a separate search from other random starts gave one over ten times higher in 1 (2%), by 300,000 times, and over ten times lower in 2.", "DFT refines only the potential's lowest saddle for a stage, unless that fails. "], "molecules": {"WOCl4": {"spin": "singlet", "reacting_bonds": ["W–Cl 2.28 Å, order 1.10"], "charges_e": ["W +0.69"], "dipole_D": 0.46, "symmetry_number": 4}, "Al(CH3)3": {"spin": "singlet", "reacting_bonds": ["Al–C 1.96 Å, order 1.05"], "dipole_D": 0.01, "symmetry_number": 6}, "WO(CH3)Cl3": {"spin": "singlet", "reacting_bonds": ["W–C 2.14 Å, order 1.02"], "charges_e": ["W +0.69"], "dipole_D": 1.66, "symmetry_number": 1}, "Al(CH3)2Cl": {"spin": "singlet", "reacting_bonds": ["Al–Cl 2.11 Å, order 1.14"], "charges_e": ["Al +0.58"], "dipole_D": 2.18, "symmetry_number": 2}}, "reaction_enthalpy_at_298_K_kJ_mol": {"ωB97M-V": -76.2, "PW6B95-D3(BJ)": -68.3, "PBE0-D3(BJ)": -68.8, "r²SCAN-D4": -64.6, "CCSD(T)": -75.2, "range": "11.6 kJ/mol, 16% of their mean size", "signs": "agree"}, "of_which_zero_point_kJ_mol": 4.8, "reaction_entropy_at_298_K_J_mol_K": 13.5, "ωB97M-V_reaction_free_energy_at_1_bar_kJ_mol": {"100 °C": -81.5, "200 °C": -83.3, "300 °C": -85.1, "400 °C": -87.0}, "paths": [{"whole_spin": "singlet", "tries": 128, "path": "The lowest found. A lower one may exist.", "stages": [{"saddle_between": "the reactants' complex and an intermediate with both the old and the new bonds, by descents on the potential, whose saddle is like this one", "imaginary_mode_cm-1": "54i", "enthalpy_over_the_free_reactants_at_298_K_kJ_mol": {"ωB97M-V": -44.4, "PW6B95-D3(BJ)": -50.0, "PBE0-D3(BJ)": -45.2, "r²SCAN-D4": -40.8, "range": "9.2 kJ/mol, 20% of their mean size", "signs": "agree"}, "of_which_zero_point_kJ_mol": 8.6, "entropy_at_298_K_J_mol_K": -191.6, "parting": ["W–Cl 2.45 Å, order 0.64", "Al–C 2.06 Å, order 0.69"], "forming": ["W–C 2.55 Å, order 0.42", "Al–Cl 2.32 Å, order 0.51"], "charge_on_the_first_reactants_atoms_e": 0.14, "structure_Å": "W 0.00 0.00 0.00; Cl -0.66 -1.91 1.02; Cl 2.22 -0.37 0.38; Cl 0.76 1.84 -1.43; Cl -2.01 0.28 -1.06; O -0.25 1.08 1.24; Al 1.06 0.15 -2.99; C 0.43 -1.54 -1.99; H 0.93 -2.15 -1.23; H -0.61 -1.86 -2.09; H 0.92 -1.93 -2.91; C -0.25 0.53 -4.39; H -1.28 0.56 -4.01; H -0.04 1.49 -4.88; H -0.22 -0.24 -5.19; C 2.98 0.10 -3.28; H 3.55 -0.10 -2.35; H 3.35 1.06 -3.68; H 3.26 -0.68 -4.01"}, {"saddle_between": "an intermediate with both the old and the new bonds and the products' complex, by descents on the potential, whose saddle is like this one", "imaginary_mode_cm-1": "76i", "enthalpy_over_the_free_reactants_at_298_K_kJ_mol": {"ωB97M-V": -35.0, "PW6B95-D3(BJ)": -35.4, "PBE0-D3(BJ)": -32.8, "r²SCAN-D4": -28.2, "range": "7.2 kJ/mol, 22% of their mean size", "signs": "agree"}, "of_which_zero_point_kJ_mol": 8.4, "entropy_at_298_K_J_mol_K": -184.2, "parting": ["W–Cl 2.87 Å, order 0.29", "Al–C 2.45 Å, order 0.23"], "forming": ["W–C 2.23 Å, order 0.88", "Al–Cl 2.17 Å, order 0.89"], "charge_on_the_first_reactants_atoms_e": -0.06, "structure_Å": "W 0.00 0.00 0.00; Cl -0.40 -1.97 0.97; Cl 2.19 0.06 0.67; Cl 0.46 2.58 -1.17; Cl -1.85 -0.11 -1.34; O -0.57 1.18 1.05; Al 1.65 1.82 -2.82; C 3.57 1.91 -2.52; H 4.13 1.24 -3.19; H 3.92 2.94 -2.72; H 3.84 1.67 -1.48; C 0.76 1.87 -4.54; H -0.32 1.69 -4.46; H 0.88 2.87 -5.00; H 1.18 1.14 -5.25; C 0.99 -0.38 -1.96; H 0.42 -0.12 -2.87; H 2.07 -0.16 -2.04; H 0.97 -1.48 -1.95"}], "lowest_complexes_found": [{"what": "the products' complex", "enthalpy_over_the_free_reactants_at_298_K_kJ_mol": {"ωB97M-V": -150.1, "PW6B95-D3(BJ)": -144.9, "PBE0-D3(BJ)": -139.7, "r²SCAN-D4": -129.9, "range": "20.2 kJ/mol, 14% of their mean size", "signs": "agree"}, "entropy_at_298_K_J_mol_K": -175.5, "parting": ["W–Cl 2.68 Å, order 0.44", "Al–C 3.73 Å, order 0.00"], "forming": ["W–C 2.13 Å, order 1.09", "Al–Cl 2.25 Å, order 0.69"], "other_bonds_between_the_two": ["Cl–Al 2.33 Å, order 0.56"], "charge_on_the_first_reactants_atoms_e": 0.03}, {"what": "an intermediate with both the old and the new bonds", "enthalpy_over_the_free_reactants_at_298_K_kJ_mol": {"ωB97M-V": -42.8, "PW6B95-D3(BJ)": -48.8, "PBE0-D3(BJ)": -45.2, "r²SCAN-D4": -41.1, "range": "7.7 kJ/mol, 17% of their mean size", "signs": "agree"}, "entropy_at_298_K_J_mol_K": -180.7, "parting": ["W–Cl 2.47 Å, order 0.62", "Al–C 2.06 Å, order 0.65"], "forming": ["W–C 2.52 Å, order 0.47", "Al–Cl 2.29 Å, order 0.54"], "charge_on_the_first_reactants_atoms_e": 0.12}]}], "rates": {"°C": [100, 200, 300, 400], "log10_rate_constant_cm3_per_molecule_and_s": {"ωB97M-V": [-11.2, -12.0, -12.6, -12.9], "PW6B95-D3(BJ)": [-11.1, -12.0, -12.5, -12.8], "PBE0-D3(BJ)": [-11.5, -12.2, -12.7, -13.0], "r²SCAN-D4": [-12.1, -12.7, -13.1, -13.4], "range": [1.0, 0.7, 0.6, 0.6]}, "ωB97M-V_log10_chance_per_collision": [-1.7, -2.6, -3.1, -3.5], "ωB97M-V_limited_at_300_°C_by": "a saddle", "ωB97M-V_tunnelling_factor_at_the_highest_saddle": [1.0, 1.0, 1.0, 1.0]}, "doubts": ["Some of these results are doubtful; see the notes after them."], "notes_on_the_results": {"doubts": ["Its highest saddle lies below the free reactants in electronic energy, where transition-state theory overstates the rate. No barrier was sought on the way into the complex before it."]}, "run_times": ["search over shapes, conformers and spins, with the learned potential OrbMol-v2, 4 runs (6 to 13 atoms): 20 to 28 s each on 4 vCPUs (AMD EPYC).", "ωB97X-D3(BJ) relaxations and vibrations, and single points in four functionals, in PySCF, 2 runs (6 to 9 atoms): 339 to 356 s each on 8 vCPUs (AMD EPYC).", "ωB97X-D3(BJ) relaxations and vibrations, and single points in four functionals, in PySCF, 2 runs (10 to 13 atoms): 141 to 320 s each on 4 vCPUs (AMD EPYC).", "search for a reaction's path, with the learned potential OrbMol-v2, 2 runs (19 atoms): 456 to 715 s each on 16 vCPUs (AMD EPYC, Intel Xeon).", "ωB97X-D3(BJ) saddle search and vibrations, and single points in four functionals, in PySCF, 2 runs (19 atoms): 1,688 to 2,773 s each on 16 vCPUs (AMD EPYC).", "ωB97X-D3(BJ) relaxation of a complex, its vibrations, and single points in four functionals, in PySCF, 3 runs (19 atoms): 1,983 to 2,411 s each on 16 vCPUs (AMD EPYC).", "CCSD(T) in a triple-zeta basis, and MP2 in that and a quadruple-zeta one, in PySCF, 3 runs (6 to 13 atoms): 167 to 892 s each on 8 vCPUs (AMD EPYC).", "CCSD(T) in a triple-zeta basis, and MP2 in that and a quadruple-zeta one, in PySCF (9 atoms): 1,103 s on 16 vCPUs (AMD EPYC)."]}